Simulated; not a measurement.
{"formula": "Fr3LaF6", "space_group": "C2/m", "property": "relaxed structure and formation energy", "method": {"name": "r²SCAN", "program": "dft", "known_error": "On oxides and halides in our tests, it missed measured formation enthalpies by 0.07 eV per atom and volumes by 1% on average."}, "notes": ["The values with spin–orbit coupling rest on a further run, with no atom moved. All the others leave it out.", "The hull is built from a list of measured and predicted phases of these elements, in the same method. Most of those were relaxed by a learned potential and then loosely by DFT, which in a few left the potential's cell as it was.", "A label such as Fr1 counts that element's sites, in the structure's order.", "Our list of phases has no other structure of this formula, so none was compared.", "Nearly all the compounds of Fr from which the hull is built are copies of like elements' compounds, so a missing competing phase is likelier than usual.", "Francium has no stable isotope, so this crystal is radioactive.", "The gap of a halide in r²SCAN is typically 25 to 35% too narrow, by our tests.", "With spin–orbit coupling a gap in r²SCAN is usually too narrow, so it needn't be nearer the real one than the gap without."], "structure": {"cell": {"a": 12.303, "b": 7.14, "c": 7.366, "beta": 123.88}, "sites": [["Fr", "2a", 0, 0, 0], ["Fr", "4i", 0.2452, 0, 0.7292], ["La", "2d", 0, 0.5, 0.5], ["F", "4i", 0.2903, 0, 0.1797], ["F", "8j", 0.0677, 0.2726, 0.3559]], "relaxed_in": "r²SCAN", "before_relaxation": {"source": "a guess, made by putting other elements into another crystal's structure, with its cell estimated from like compounds, by learned potentials and a fit to DFT's volumes", "space_group": "C2/m", "cell": {"a": 12.444, "b": 7.24, "c": 7.347, "beta": 124.19}, "sites": [["Fr", "2a", 0, 0, 0], ["Fr", "4i", 0.2469, 0, 0.7263], ["La", "2d", 0, 0.5, 0.5], ["F", "4i", 0.2873, 0, 0.1681], ["F", "8j", 0.0717, 0.2718, 0.3556]]}}, "values": {"formation_energy_eV_per_atom": -3.458, "energy_above_hull_meV_per_atom": 21, "band_gap_eV": 5.96, "gap_is_direct": true, "least_direct_gap_eV": 5.96, "density_g_per_cm3": 5.7, "volume_Å3_per_atom": 26.86, "magnetic_order": "none", "formation_energy_with_spin_orbit_eV_per_atom": -3.459, "band_gap_with_spin_orbit_eV": 5.72, "least_direct_gap_with_spin_orbit_eV": 5.72, "dimensions_of_bonding": 3, "is_polar": false, "nearest_neighbours_Å": {"La–F": 2.33, "Fr–F": 2.99}, "neighbours": {"Fr1": "6 F (4 at 2.99 and 2 at 3.04 Å) [FrF₆ octahedron, angles 81 to 99°]", "Fr2": "7 F (5 at 3.04 to 3.15 and 2 at 3.70 Å) [2 more F at 4.04 Å]", "La": "6 F at 2.33 Å [LaF₆ octahedron]", "F1": "1 La at 2.33 Å and 4 Fr (2 at 3.04 and 2 at 3.70 Å)", "F2": "1 La at 2.33 Å and 3 Fr (1 at 2.99, 1 at 3.07 and 1 at 3.15 Å)"}, "lowest_mixture_of_other_formulas": [{"formula": "Fr2LaF5", "space_group": "Pnma", "share_of_atoms": 0.8, "formation_energy_eV_per_atom": -3.659, "structure_is_by_analogy": true}, {"formula": "FrF", "space_group": "Fm-3m", "share_of_atoms": 0.2, "formation_energy_eV_per_atom": -2.761, "structure_is_by_analogy": true}], "energy_above_that_mixture_meV_per_atom": 21}, "notes_on_the_results": {"notes": ["DFT reaches this structure both by itself and after a learned potential has taken the relaxation's first steps. No distortion of lower symmetry was looked for, except any that an order of spins or orbitals brings, so the crystal may be unstable against one.", "The formation energy is relative to bcc Fr (a calculated form, as the solid has never been made), double hcp La and F₂ molecules.", "The relaxed crystal is itself among the listed phases, one built by analogy with a form of Cs₃LaF₆.", "No moments survive from a start with parallel spins.", "The band gap is direct, at Γ."]}, "run_times": {"relaxation_and_ground_state": ["The learned potential PET-MAD, first guess at the structure, which DFT may not use (10 atoms): 11 s on 4 vCPUs (Intel Xeon).", "r²SCAN single point, 4 runs (10 atoms): from 12 s (24 k-points) to 46 s (36 k-points, spin-polarised) on 4 vCPUs (Intel Xeon), summing to 2.4 min.", "r²SCAN relaxation, 2 runs (10 atoms): 59 s (24 k-points, 5 steps) and 98 s (36 k-points, 7 steps) on 4 vCPUs (Intel Xeon).", "r²SCAN single point with band energies (10 atoms, 36 k-points, bands at 77 k-points): 11 s on 16 vCPUs (Intel Xeon).", "r²SCAN single point with band energies (10 atoms, 36 k-points, bands at 5 k-points): 25 s on 4 vCPUs (Intel Xeon).", "r²SCAN+SOC single point with band energies, 2 runs (10 atoms, 24 k-points): 34 s (bands at 10 k-points) and 1.9 min (with a search for the band edges over many further k-points) on 16 vCPUs (Intel Xeon).", "Together these used 65 vCPU-minutes."]}}